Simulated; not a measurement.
{"material": "P-3m1 SbTe(0001) on I4/mmm Ba₂HfS₄(101)", "family": "junctions of semiconductors and insulators", "design": {"substrate": "Ba2HfS4", "film": "SbTe", "fit": 1}, "method": "Our DFT code. r²SCAN+rVV10 with PAW at 480 eV and a dipole correction, on two stoichiometric slabs that meet at one interface, in vacuum. A metal's slab is about 12 Å thick, and another's about 18 to 22 Å, or less in the densest crystals. The learned potential PET-MAD, with D3, thins the strained film, relaxes each slab's far face, and searches the placings of a few stored endings. It moves a magnetic metal, and some other magnets, only as a whole, and those thin as a usual metal does. For up to three pairs of endings, DFT then relaxes up to 6 Å on each side of the interface, with the rest of the film rigid, and the same atoms of each slab alone. The values are those of the pair with the highest work of separation less the cost of its two cuts, which is the potential's less what the bare slabs gain in DFT. Band edges are the unstrained bulk crystals' in HSE06, plus spin–orbit shifts from r²SCAN in VASP where an element is as heavy as Cu (in a magnet, only with Se, Br, Te or I). They are lined up by the atoms' potentials in each slab's middle, and followed to the interface along any field there. Where a metal's carriers enter r²SCAN's own bands, they are read just behind the relaxed atoms. The crystals were relaxed once beforehand in VASP's r²SCAN+rVV10, and PET-MAD ranked their faces.", "check_against_measurements": {"summary": "The valence offsets were compared with published measurements on 103 pairs, whatever face was measured, and the conduction offsets on 40, many of them derived from measured gaps. They were 0.91 and 0.93 eV off (root mean square). Half of the valence offsets were within 0.38 eV, but 19 missed by over 1 eV, and the worst by 3.9 eV. Sorted afterwards, those with a face that is said to be made neutral by a partly filled plane, or with a warning of a field, did no better than predicting no change, and those with a gap of over 6 eV were about 1.2 eV off. The work and the dipole are unchecked. About a fifth of the library was added after this comparison: most of its magnets, ordered alloys and semimetals, every crystal of over 24 atoms, and those with Pr, Nd or a noble gas.", "properties": {"valence offset": {"bar": "missed, with a mean error in a change of 0.92 eV, against a bar of 0.35 and 1.76 for predicting no change", "least_change_taken_as_resolved": "0.95 eV"}, "conduction offset": {"bar": "missed, with a mean error in a change of 0.70 eV, against a bar of 0.35 and 1.42 for predicting no change", "least_change_taken_as_resolved": "0.95 eV"}}}, "known_limit": "Our DFT code often warns that a k-mesh, which is shifted off Γ, lacks the crystal's symmetry. For 107 bulk crystals with that warning, the HSE06 gaps were within 0.1 eV of VASP's. Its effect on the slabs is untested.", "no_result": "The band edges of bulk SbTe couldn't be calculated, so no DFT was run on the interface. The electrons did not reach self-consistency.", "run_times": ["r²SCAN+rVV10 potentials and edges of a bulk crystal in our DFT code, 2 runs (7 to 12 atoms): 6 to 10 s each on 16 vCPUs (AMD EPYC).", "HSE06 band edges of a bulk crystal in our DFT code, 2 runs (7 to 12 atoms): 9 to 38 s each on 16 vCPUs (AMD EPYC).", "structure search with the learned potential PET-MAD and D3 (260 atoms): 380 s on 16 vCPUs (AMD EPYC)."]}